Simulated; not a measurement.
{"material": "F-43m ScAuSn(110) on R-3m RbNdSe₂(10-14)", "family": "junctions of semiconductors and insulators", "design": {"substrate": "RbNdSe2", "film": "ScAuSn", "fit": 1}, "method": "One abrupt interface between two stoichiometric slabs in vacuum, at 0 K, with the film strained to the substrate. Indices are on the axes of each space group's standard setting. Each crystal was relaxed beforehand in r²SCAN+rVV10 in VASP. The learned potential PET-MAD ranked its faces and endings, and with D3 chose the arrangement, and but for magnetic metals and some other magnets set the film's thinning and inner displacements and each slab's far face, which DFT holds as they are. r²SCAN+rVV10 in our DFT code (PAW, 480 eV, dipole correction) relaxed up to 6 Å on each side of the interface, and the same atoms of each slab alone, for up to three pairs of endings. The values are those of the pair with the highest work of separation less the cost of its two cuts, which is the potential's less what the bare slabs gain in DFT. Band edges are those of the unstrained bulk crystals in HSE06, plus any spin–orbit shift from r²SCAN in VASP, lined up by the atoms' potentials in each slab's middle, and followed to the interface along any field there.", "check_against_measurements": {"summary": "The valence offsets were compared with published measurements on 103 pairs, whatever face was measured, and the conduction offsets on 40, many of them derived from measured gaps. They were 0.91 and 0.93 eV off (root mean square). Half of the valence offsets were within 0.38 eV, but 19 missed by over 1 eV, and the worst by 3.9 eV. Sorted afterwards, those with a face that is said to be made neutral by a partly filled plane, or with a warning of a field, did no better than predicting no change, and those with a gap of over 6 eV were about 1.2 eV off. The work and the dipole are unchecked. About a fifth of the library was added after this comparison: most of its magnets, ordered alloys and semimetals, every crystal of over 24 atoms, and those with Pr, Nd or a noble gas.", "properties": {"valence offset": {"bar": "missed, with a mean error in a change of 0.92 eV, against a bar of 0.35 and 1.76 for predicting no change", "least_change_taken_as_resolved": "0.95 eV"}, "conduction offset": {"bar": "missed, with a mean error in a change of 0.70 eV, against a bar of 0.35 and 1.42 for predicting no change", "least_change_taken_as_resolved": "0.95 eV"}}}, "known_limit": "Our DFT code often warns that a k-mesh, which is shifted off Γ, lacks the crystal's symmetry. For 107 bulk crystals with that warning, the HSE06 gaps were within 0.1 eV of VASP's. Its effect on the slabs is untested.", "warnings": ["The 4f electrons of Nd are held in the core, as for a trivalent atom, by pslibrary's PAW files with an added f projector that was set by agreement with VASP.", "In real RbNdSe₂, 4f levels can lie inside this gap, which may then be narrower, and neither code has them.", "Nothing tests how far the two crystals would react in time, or whether this interface could be grown. Other faces, endings or oxygen contents can give very different values."], "substrate": {"formula": "RbNdSe2", "space_group": "R-3m", "lattice_lengths_A": [4.344, 4.344, 23.773], "face": "(10-14)", "cells_in_the_ending": 1, "outer_planes_before_relaxing": "RbNdSe, Se at 0.4 Å", "on_the_relaxed_bare_face": "each element's outermost atom lies at a depth of 0.0 Å for Rb, 0.0 Å for Se and 0.4 Å for Nd", "hse06_gap_eV": 2.51, "r2scan_rvv10_gap_without_spin_orbit_coupling_eV": 2.18, "spin_orbit_coupling_included": true, "bare_ionisation_energy_eV": 4.92, "bare_electron_affinity_eV": 2.41}, "film": {"formula": "ScAuSn", "space_group": "F-43m", "lattice_lengths_A": [6.45, 6.45, 6.45], "face": "(110)", "cells_in_the_ending": 1, "outer_planes_before_relaxing": "ScAuSn, ScAuSn at 2.3 Å", "on_the_relaxed_bare_face": "each element's outermost atom lies at a depth of 0.0 Å for Sn, 0.3 Å for Sc and 0.3 Å for Au", "note": "The lattice lengths are the unstrained crystal's, and the bare levels the strained film's.", "hse06_gap_eV": 0.16, "r2scan_rvv10_gap_without_spin_orbit_coupling_eV": 0.22, "spin_orbit_coupling_included": true, "bare_ionisation_energy_eV": 4.2, "bare_electron_affinity_eV": 4.05}, "fit": "4 cells of ScAuSn(110) on 3 of RbNdSe₂(10-14), with [1-10] along [20-2-1], in 122.2 Å² and 192 atoms; the film is strained by +2.8% and +1.0% in the plane and −1.1% along its normal", "values": {"valence_offset_eV": 2.16, "conduction_offset_eV": -0.19, "work_of_separation_J_per_m2": 0.89, "shortest_distance_across_A": 2.64, "interface_dipole_eV": 1.44, "alignment": "straddling (type I), with the lower conduction edge in ScAuSn and the higher valence edge in ScAuSn"}, "standard_errors": {}, "definitions": {"valence_offset_eV": "The film's valence edge less the substrate's.", "conduction_offset_eV": "The film's conduction edge less the substrate's.", "work_of_separation_J_per_m2": "The energy to part the interface into two relaxed slabs, with the film still strained.", "shortest_distance_across_A": "The shortest distance between an atom of the substrate and one of the film.", "interface_dipole_eV": "How far joining raises the film's levels against the substrate's, from where a common vacuum level puts them."}, "search": ["the learned potential PET-MAD, with D3's dispersion, relaxed 32 placings, and has a work of separation of 0.93 J/m² for this one", "RbNdSe₂ ends, before relaxing and in one cell of its face, in RbNdSe, Se at 0.4 Å", "ScAuSn ends, before relaxing and in one cell of its face, in ScAuSn, ScAuSn at 2.3 Å", "the potential has no spin, and was given La in place of Nd"], "other_endings": [], "bonding": "shortest distance across 2.64 Å (Sc–Se, the film's atom first); contacts within 1.17 times their covalent radii and 0.7 Å of both atoms' shortest: Sc–Se 3.3 per nm² at 2.64–2.93 Å, Sn–Se 1.6 per nm² at 2.80–2.88 Å, Au–Nd 2.5 per nm² at 2.93–3.57 Å, Au–Rb 2.5 per nm² at 3.27–3.84 Å, Sn–Nd 1.6 per nm² at 3.44–3.48 Å, Sn–Rb 1.6 per nm² at 3.78–3.81 Å", "structure": {"cell_A": [[0.0, 9.378, 0.0], [-13.032, 0.0, 0.0], [0.0, 0.0, 53.76]], "symbols": "Se Rb Nd Se Se Rb Nd Se Se Rb Nd Se Se Rb Nd Se Se Rb Nd Se Se Rb Nd Se Se Rb Nd Se Se Rb Nd Se Se Rb Nd Se Se Rb Nd Se Se Rb Nd Se Se Rb Nd Se Se Rb Nd Se Se Rb Nd Se Se Rb Nd Se Se Rb Nd Se Se Rb Nd Se Se Rb Nd Se Sc Au Sn Sc Au Sn Sc Au Sn Sc Au Sn Sc Au Sn Sc Au Sn Sc Au Sn Sc Au Sn Sc Au Sn Sc Au Sn Sc Au Sn Sc Au Sn Sc Au Sn Sc Au Sn Sc Au Sn Sc Au Sn Sc Au Sn Sc Au Sn Sc Au Sn Sc Au Sn Sc Au Sn Sc Au Sn Sc Au Sn Sc Au Sn Sc Au Sn Sc Au Sn Sc Au Sn Sc Au Sn Sc Au Sn Sc Au Sn Sc Au Sn Sc Au Sn Sc Au Sn Sc Au Sn Sc Au Sn Sc Au Sn Sc Au Sn Sc Au Sn Sc Au Sn Sc Au Sn", "substrate_atoms": 72, "positions_from_the_learned_potential_A": [[-4.34, 1.82, 7.06], [-6.51, 8.51, 7.1], [-6.52, 3.74, 7.44], [-4.34, 5.84, 7.44], [-6.52, 3.88, 10.35], [-4.34, 1.23, 10.46], [-4.35, 5.98, 10.44], [-6.52, 8.02, 10.64], [-4.34, 6.0, 13.5], [-6.52, 3.34, 13.7], [-6.52, 8.03, 13.7], [-4.34, 0.69, 13.9], [-6.52, 8.01, 16.68], [-4.34, 5.35, 16.88], [-4.34, 0.67, 16.88], [-6.52, 2.7, 17.08], [-4.33, 0.68, 19.93], [-6.46, 7.4, 19.89], [-6.49, 2.77, 20.03], [-4.31, 4.77, 20.39], [-6.63, 2.75, 22.9], [-8.6, 0.09, 23.1], [-8.61, 4.89, 23.17], [-6.56, 6.9, 23.02], [-13.03, 1.82, 7.06], [-2.17, 8.51, 7.1], [-2.17, 3.74, 7.44], [-0.0, 5.84, 7.44], [-2.17, 3.88, 10.35], [-13.03, 1.23, 10.46], [-0.0, 5.98, 10.44], [-2.17, 8.02, 10.64], [0.0, 6.0, 13.5], [-2.17, 3.34, 13.7], [-2.17, 8.03, 13.7], [-0.0, 0.69, 13.9], [-2.17, 8.01, 16.68], [0.0, 5.35, 16.88], [-0.0, 0.67, 16.88], [-2.17, 2.7, 17.08], [-13.03, 0.67, 19.96], [-2.19, 7.4, 20.16], [-2.2, 2.73, 20.18], [-13.01, 4.76, 20.58], [-2.31, 2.71, 23.34], [-4.53, 0.13, 23.47], [-4.57, 4.8, 23.56], [-2.3, 6.85, 23.52], [-8.68, 1.82, 7.06], [-10.85, 8.51, 7.1], [-10.86, 3.74, 7.44], [-8.69, 5.84, 7.44], [-10.86, 3.88, 10.35], [-8.69, 1.23, 10.46], [-8.69, 5.98, 10.44], [-10.86, 8.02, 10.64], [-8.69, 6.0, 13.5], [-10.86, 3.34, 13.7], [-10.86, 8.03, 13.7], [-8.69, 0.69, 13.9], [-10.86, 8.01, 16.68], [-8.69, 5.35, 16.88], [-8.69, 0.67, 16.88], [-10.86, 2.7, 17.08], [-8.71, 0.66, 19.88], [-10.89, 7.43, 20.15], [-10.85, 2.7, 20.13], [-8.77, 4.81, 20.19], [-10.65, 2.73, 23.55], [-12.99, 0.13, 23.3], [-0.08, 4.72, 23.63], [-10.77, 6.89, 24.16], [-5.82, 4.78, 46.39], [-4.19, 2.43, 46.44], [-9.12, 4.78, 46.7], [-9.13, 2.43, 44.28], [-7.57, 4.78, 44.25], [-5.96, 2.43, 44.26], [-5.89, 4.78, 42.01], [-4.28, 2.43, 42.01], [-9.19, 4.77, 42.01], [-9.15, 7.12, 39.75], [-7.54, 4.77, 39.75], [-5.93, 2.43, 39.75], [-5.89, 4.78, 37.5], [-4.28, 7.12, 37.5], [-9.19, 4.77, 37.5], [-9.15, 2.43, 35.24], [-7.54, 4.77, 35.24], [-5.93, 7.12, 35.24], [-5.89, 4.78, 32.99], [-4.28, 2.43, 32.99], [-9.19, 4.77, 32.99], [-9.15, 2.43, 30.74], [-7.54, 4.77, 30.74], [-5.93, 2.43, 30.73], [-5.9, 4.77, 28.43], [-4.3, 2.42, 28.49], [-9.18, 4.77, 28.48], [-9.2, 2.46, 26.1], [-7.62, 4.74, 26.19], [-5.87, 2.49, 26.13], [-12.33, 4.78, 46.39], [-10.7, 2.43, 46.44], [-2.6, 4.78, 46.7], [-2.62, 2.43, 44.28], [-1.06, 4.78, 44.25], [-12.48, 2.43, 44.26], [-12.41, 4.78, 42.01], [-10.8, 2.43, 42.01], [-2.67, 4.77, 42.01], [-2.63, 7.12, 39.75], [-1.02, 4.77, 39.75], [-12.45, 2.43, 39.75], [-12.41, 4.78, 37.5], [-10.8, 7.12, 37.5], [-2.67, 4.77, 37.5], [-2.63, 2.43, 35.24], [-1.02, 4.77, 35.24], [-12.45, 7.12, 35.24], [-12.41, 4.78, 32.99], [-10.8, 2.43, 32.99], [-2.67, 4.77, 32.99], [-2.63, 2.43, 30.74], [-1.02, 4.77, 30.74], [-12.45, 2.43, 30.73], [-12.36, 4.76, 28.56], [-10.76, 2.44, 28.48], [-2.78, 4.78, 28.56], [-2.66, 2.46, 26.13], [-1.09, 4.77, 26.45], [-12.59, 2.42, 26.39], [-5.82, 0.09, 46.39], [-4.19, 7.12, 46.44], [-9.12, 0.09, 46.7], [-9.13, 7.12, 44.28], [-7.57, 0.09, 44.25], [-5.96, 7.12, 44.26], [-5.89, 0.09, 42.01], [-4.28, 7.12, 42.01], [-9.19, 0.09, 42.01], [-9.15, 2.43, 39.75], [-7.54, 0.09, 39.75], [-5.93, 7.12, 39.75], [-5.89, 0.09, 37.5], [-4.28, 2.43, 37.5], [-9.19, 0.09, 37.5], [-9.15, 7.12, 35.24], [-7.54, 0.09, 35.24], [-5.93, 2.43, 35.24], [-5.89, 0.09, 32.99], [-4.28, 7.12, 32.99], [-9.19, 0.09, 32.99], [-9.15, 7.12, 30.74], [-7.54, 0.09, 30.74], [-5.93, 7.12, 30.73], [-5.9, 0.09, 28.43], [-4.32, 7.13, 28.5], [-9.18, 0.1, 28.46], [-9.05, 7.12, 26.3], [-7.5, 0.16, 26.25], [-5.93, 7.08, 26.12], [-12.33, 0.09, 46.39], [-10.7, 7.12, 46.44], [-2.6, 0.09, 46.7], [-2.62, 7.12, 44.28], [-1.06, 0.09, 44.25], [-12.48, 7.12, 44.26], [-12.41, 0.09, 42.01], [-10.8, 7.12, 42.01], [-2.67, 0.09, 42.01], [-2.63, 2.43, 39.75], [-1.02, 0.09, 39.75], [-12.45, 7.12, 39.75], [-12.41, 0.09, 37.5], [-10.8, 2.43, 37.5], [-2.67, 0.09, 37.5], [-2.63, 7.12, 35.24], [-1.02, 0.09, 35.24], [-12.45, 2.43, 35.24], [-12.41, 0.09, 32.99], [-10.8, 7.12, 32.99], [-2.67, 0.09, 32.99], [-2.63, 7.12, 30.74], [-1.02, 0.09, 30.74], [-12.45, 7.12, 30.73], [-12.37, 0.11, 28.53], [-10.77, 7.13, 28.5], [-2.77, 0.08, 28.52], [-2.68, 7.09, 26.15], [-1.1, 0.1, 26.41], [-12.61, 7.14, 26.44]], "relaxed_positions_A": [[-4.34, 1.82, 7.06], [-6.51, 8.51, 7.1], [-6.52, 3.74, 7.44], [-4.34, 5.84, 7.44], [-6.52, 3.88, 10.35], [-4.34, 1.23, 10.46], [-4.35, 5.98, 10.44], [-6.52, 8.02, 10.64], [-4.34, 6.0, 13.5], [-6.52, 3.34, 13.7], [-6.52, 8.03, 13.7], [-4.34, 0.69, 13.9], [-6.52, 8.01, 16.68], [-4.34, 5.35, 16.88], [-4.34, 0.67, 16.88], [-6.52, 2.7, 17.08], [-4.39, 0.68, 19.86], [-6.53, 7.36, 19.89], [-6.54, 2.75, 20.03], [-4.4, 4.72, 20.39], [-6.78, 2.67, 22.87], [-8.81, 0.09, 23.07], [-8.7, 4.78, 23.15], [-6.86, 6.87, 23.0], [-13.03, 1.82, 7.06], [-2.17, 8.51, 7.1], [-2.17, 3.74, 7.44], [-0.0, 5.84, 7.44], [-2.17, 3.88, 10.35], [-13.03, 1.23, 10.46], [-0.0, 5.98, 10.44], [-2.17, 8.02, 10.64], [0.0, 6.0, 13.5], [-2.17, 3.34, 13.7], [-2.17, 8.03, 13.7], [0.0, 0.69, 13.9], [-2.17, 8.01, 16.68], [0.0, 5.35, 16.88], [0.0, 0.67, 16.88], [-2.17, 2.7, 17.08], [-13.07, 0.67, 19.88], [-2.27, 7.37, 20.1], [-2.28, 2.73, 20.17], [-13.06, 4.68, 20.48], [-2.36, 2.67, 23.23], [-4.65, 0.06, 23.37], [-4.77, 4.79, 23.65], [-2.36, 6.83, 23.4], [-8.68, 1.82, 7.06], [-10.85, 8.51, 7.1], [-10.86, 3.74, 7.44], [-8.69, 5.84, 7.44], [-10.86, 3.88, 10.35], [-8.69, 1.23, 10.46], [-8.69, 5.98, 10.44], [-10.86, 8.02, 10.64], [-8.69, 6.0, 13.5], [-10.86, 3.34, 13.7], [-10.86, 8.03, 13.7], [-8.69, 0.69, 13.9], [-10.86, 8.01, 16.68], [-8.69, 5.35, 16.88], [-8.69, 0.67, 16.88], [-10.86, 2.7, 17.08], [-8.78, 0.67, 19.82], [-10.92, 7.39, 20.14], [-10.92, 2.69, 19.93], [-8.85, 4.71, 20.17], [-10.82, 2.71, 23.95], [-13.08, 0.07, 23.19], [-0.24, 4.77, 23.5], [-10.82, 6.83, 24.05], [-5.62, 4.74, 46.3], [-3.99, 2.4, 46.35], [-8.93, 4.74, 46.61], [-8.94, 2.39, 44.19], [-7.38, 4.74, 44.16], [-5.77, 2.39, 44.17], [-5.7, 4.74, 41.92], [-4.09, 2.39, 41.92], [-9.0, 4.74, 41.92], [-8.96, 7.08, 39.67], [-7.35, 4.74, 39.67], [-5.74, 2.39, 39.66], [-5.7, 4.74, 37.41], [-4.09, 7.08, 37.41], [-9.0, 4.74, 37.41], [-8.96, 2.39, 35.16], [-7.35, 4.74, 35.16], [-5.74, 7.08, 35.16], [-5.7, 4.74, 32.9], [-4.09, 2.39, 32.9], [-9.0, 4.74, 32.9], [-8.96, 2.39, 30.65], [-7.35, 4.74, 30.65], [-5.74, 2.39, 30.65], [-5.71, 4.74, 28.38], [-4.11, 2.39, 28.43], [-8.98, 4.74, 28.38], [-8.86, 2.49, 26.12], [-7.38, 4.72, 26.09], [-5.66, 2.48, 26.09], [-12.14, 4.74, 46.3], [-10.51, 2.4, 46.35], [-2.41, 4.74, 46.61], [-2.42, 2.39, 44.19], [-0.86, 4.74, 44.16], [-12.28, 2.39, 44.17], [-12.21, 4.74, 41.92], [-10.6, 2.39, 41.92], [-2.48, 4.74, 41.92], [-2.44, 7.08, 39.67], [-0.83, 4.74, 39.67], [-12.26, 2.39, 39.66], [-12.21, 4.74, 37.41], [-10.6, 7.08, 37.41], [-2.48, 4.74, 37.41], [-2.44, 2.39, 35.16], [-0.83, 4.74, 35.16], [-12.26, 7.08, 35.16], [-12.21, 4.74, 32.9], [-10.6, 2.39, 32.9], [-2.48, 4.74, 32.9], [-2.44, 2.39, 30.65], [-0.83, 4.74, 30.65], [-12.26, 2.39, 30.65], [-12.17, 4.74, 28.46], [-10.59, 2.4, 28.36], [-2.56, 4.73, 28.5], [-2.58, 2.51, 25.98], [-0.96, 4.71, 26.34], [-12.46, 2.42, 26.29], [-5.62, 0.05, 46.3], [-3.99, 7.09, 46.35], [-8.93, 0.05, 46.61], [-8.94, 7.08, 44.19], [-7.38, 0.05, 44.16], [-5.77, 7.08, 44.17], [-5.7, 0.05, 41.92], [-4.09, 7.08, 41.92], [-9.0, 0.05, 41.92], [-8.96, 2.39, 39.67], [-7.35, 0.05, 39.67], [-5.74, 7.08, 39.66], [-5.7, 0.05, 37.41], [-4.09, 2.39, 37.41], [-9.0, 0.05, 37.41], [-8.96, 7.08, 35.16], [-7.35, 0.05, 35.16], [-5.74, 2.39, 35.16], [-5.7, 0.05, 32.9], [-4.09, 7.08, 32.9], [-9.0, 0.05, 32.9], [-8.96, 7.08, 30.65], [-7.35, 0.05, 30.65], [-5.74, 7.08, 30.65], [-5.67, 0.04, 28.36], [-4.1, 7.08, 28.45], [-9.02, 0.05, 28.33], [-8.82, 7.0, 26.11], [-7.25, 0.07, 26.19], [-5.66, 7.01, 26.12], [-12.14, 0.05, 46.3], [-10.51, 7.09, 46.35], [-2.41, 0.05, 46.61], [-2.42, 7.08, 44.19], [-0.86, 0.05, 44.16], [-12.28, 7.08, 44.17], [-12.21, 0.05, 41.92], [-10.6, 7.08, 41.92], [-2.48, 0.05, 41.92], [-2.44, 2.39, 39.67], [-0.83, 0.05, 39.67], [-12.26, 7.08, 39.66], [-12.21, 0.05, 37.41], [-10.6, 2.39, 37.41], [-2.48, 0.05, 37.41], [-2.44, 7.08, 35.16], [-0.83, 0.05, 35.16], [-12.26, 2.39, 35.16], [-12.21, 0.05, 32.9], [-10.6, 7.08, 32.9], [-2.48, 0.05, 32.9], [-2.44, 7.08, 30.65], [-0.83, 0.05, 30.65], [-12.26, 7.08, 30.65], [-12.15, 0.05, 28.41], [-10.58, 7.08, 28.36], [-2.58, 0.05, 28.43], [-2.58, 6.95, 26.03], [-0.9, 0.04, 26.35], [-12.46, 7.05, 26.32]], "largest_force_eV_per_A": 0.057}, "run_times": ["structure search with the learned potential PET-MAD and D3 (192 atoms): 209 s on 16 vCPUs (AMD EPYC).", "r²SCAN+rVV10 potentials and edges of a bulk crystal in our DFT code, 2 runs (3 to 4 atoms): 4 to 5 s each on 16 vCPUs (AMD EPYC).", "HSE06 band edges of a bulk crystal in our DFT code (4 atoms): 32 s on 16 vCPUs (AMD EPYC).", "HSE06 band edges of a bulk crystal in our DFT code (3 atoms): 10 s on 16 vCPUs (AMD EPYC).", "r²SCAN+rVV10 relaxation of a slab in our DFT code, 3 runs (72 to 192 atoms): 99 to 1,599 s each on 16 vCPUs (AMD EPYC, Intel Xeon).", "r²SCAN+rVV10 single point of a slab in our DFT code, 3 runs (72 to 192 atoms): 37 to 416 s each on 16 vCPUs (AMD EPYC, Intel Xeon)."]}